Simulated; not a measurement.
{"series": "Wet etching of SiH₃–F, with 3 further water molecules", "what_changes": "the etchant", "about": "These values are gathered from the members' own records, and the series may have further members that aren't given here. A pair of members is compared in the methods that have both. The methods disagree on it if two put it in opposite orders, each by more than any stated margin, and it's otherwise too close to tell if one is within that margin. Signs are counted likewise. A percentage is null where the mean size is within the margin. Agreement between methods doesn't show that they're right.", "quantities": [{"quantity": "the free-energy barrier at 25 °C, in kJ/mol, as the largest rise from the separate reactants, their complex or an intermediate", "methods_and_checks": ["Each cluster is a free molecule, whose name gives the bond that breaks after a dash, or as atoms 1 and 2 of its SMILES, and one step's rate isn't a film's etch rate. The functionals' values are def2-TZVPD single points by PySCF 2.15.1, in SMD water unless another continuum is named, on B3LYP-D4's structures, which a learned potential proposed, and with B3LYP-D4's vibrations. Any CCSD(T) is Psi4 1.11's DLPNO, with MP2's correction to the basis limit and ωB97M-V's solvation. The separate reactants are the cluster alone, and the etchant with its waters, each at 1 mol/L but for water, which is pure. Every method's barrier is along the path whose top is the lowest found by ωB97M-V, though it may start from a minimum beside that path, and every method's highest free energy is on that same path, which needn't be the lowest by the other methods. These calculations missed their check against measurements. ωB97M-V's barriers are 13 kJ/mol (17%) off on average for molecules in water, and order 49 of 53 clearly different pairs rightly, but its differences are about as far off as the measured ones are large. Against films' etch rates it's 27 kJ/mol (30%) off for Si, Ge and their compounds, and 44 (54%) too low for metals' oxides. It orders only 24 of 35 clear pairs of films rightly, and wrongly makes nitride faster than silica in dilute HF, and Ge slower than Si in H₂O₂.", {"for": ["OH⁻", "H₃O⁺ (hydrolysis)", "water, helped by HF"], "about": "Water's own path also runs in such a bath, so a barrier above water's doesn't mean that this etchant slows the step."}, {"for": ["H₃O⁺ (hydrolysis)"], "about": "H₃O⁺ has to stay beside the bond, and one of its own few waters attacks, so its barrier is probably higher than in a bath. "}], "members": [{"member": "water", "note": "Associative.", "ωB97M-V": 64.9, "PBE0-D3(BJ)": 56.4, "r²SCAN-D4": 50.7, "LC-ωPBE-D3(BJ)": 59.4, "CCSD(T)": 79.7, "ωB97M-V in C-PCM": 72.8}, {"member": "OH⁻", "note": "Associative. Its record lists a doubt.", "ωB97M-V": 30.9, "PBE0-D3(BJ)": 31.4, "r²SCAN-D4": 29.4, "LC-ωPBE-D3(BJ)": 33.1, "CCSD(T)": 32.0, "ωB97M-V in C-PCM": 34.8}, {"member": "H₃O⁺ (hydrolysis)", "note": "Associative.", "PBE0-D3(BJ)": 70.1, "r²SCAN-D4": 69.7, "LC-ωPBE-D3(BJ)": 69.6, "CCSD(T)": 79.7, "ωB97M-V in C-PCM": 73.6}, {"member": "water, helped by HF", "note": "Associative.", "ωB97M-V": 63.6, "PBE0-D3(BJ)": 59.4, "r²SCAN-D4": 56.5, "LC-ωPBE-D3(BJ)": 59.8, "CCSD(T)": 75.3, "ωB97M-V in C-PCM": 67.7}]}, {"quantity": "the path's highest free energy above the separate reactants at 25 °C, in kJ/mol", "methods_and_checks": ["Each cluster is a free molecule, whose name gives the bond that breaks after a dash, or as atoms 1 and 2 of its SMILES, and one step's rate isn't a film's etch rate. The functionals' values are def2-TZVPD single points by PySCF 2.15.1, in SMD water unless another continuum is named, on B3LYP-D4's structures, which a learned potential proposed, and with B3LYP-D4's vibrations. Any CCSD(T) is Psi4 1.11's DLPNO, with MP2's correction to the basis limit and ωB97M-V's solvation. The separate reactants are the cluster alone, and the etchant with its waters, each at 1 mol/L but for water, which is pure. Every method's barrier is along the path whose top is the lowest found by ωB97M-V, though it may start from a minimum beside that path, and every method's highest free energy is on that same path, which needn't be the lowest by the other methods. These calculations missed their check against measurements. ωB97M-V's barriers are 13 kJ/mol (17%) off on average for molecules in water, and order 49 of 53 clearly different pairs rightly, but its differences are about as far off as the measured ones are large. Against films' etch rates it's 27 kJ/mol (30%) off for Si, Ge and their compounds, and 44 (54%) too low for metals' oxides. It orders only 24 of 35 clear pairs of films rightly, and wrongly makes nitride faster than silica in dilute HF, and Ge slower than Si in H₂O₂.", {"for": ["OH⁻", "H₃O⁺ (hydrolysis)", "water, helped by HF"], "about": "Water's own path also runs in such a bath, so a barrier above water's doesn't mean that this etchant slows the step."}, {"for": ["H₃O⁺ (hydrolysis)"], "about": "H₃O⁺ has to stay beside the bond, and one of its own few waters attacks, so its barrier is probably higher than in a bath. "}], "members": [{"member": "water", "ωB97M-V": 64.9, "PBE0-D3(BJ)": 56.4, "r²SCAN-D4": 50.7, "LC-ωPBE-D3(BJ)": 59.4, "CCSD(T)": 79.7, "ωB97M-V in C-PCM": 72.8}, {"member": "OH⁻", "ωB97M-V": 30.9, "PBE0-D3(BJ)": 31.4, "r²SCAN-D4": 29.4, "LC-ωPBE-D3(BJ)": 33.1, "CCSD(T)": 32.0, "ωB97M-V in C-PCM": 34.8}, {"member": "H₃O⁺ (hydrolysis)", "PBE0-D3(BJ)": 70.1, "r²SCAN-D4": 69.7, "LC-ωPBE-D3(BJ)": 69.6, "CCSD(T)": 79.7, "ωB97M-V in C-PCM": 73.6}, {"member": "water, helped by HF", "ωB97M-V": 63.6, "PBE0-D3(BJ)": 59.4, "r²SCAN-D4": 56.5, "LC-ωPBE-D3(BJ)": 59.8, "CCSD(T)": 75.3, "ωB97M-V in C-PCM": 67.7}]}]}